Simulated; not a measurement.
{"material": "Pnma SrRuO₃(010) on I-42m Cu₂WS₄(001)", "family": "metals on semiconductors and insulators", "design": {"substrate": "Cu2WS4", "film": "SrRuO3", "fit": 1}, "method": "One abrupt interface between two stoichiometric slabs in vacuum, at 0 K, with the film strained to the substrate. Indices are on the axes of each space group's standard setting. Each crystal was relaxed beforehand in r²SCAN+rVV10 in VASP. The learned potential PET-MAD ranked its faces and endings, and with D3 chose the arrangement, and but for magnetic metals and some other magnets set the film's thinning and inner displacements and each slab's far face, which DFT holds as they are. r²SCAN+rVV10 in our DFT code (PAW, 480 eV, dipole correction) relaxed up to 6 Å on each side of the interface, and the same atoms of each slab alone, for up to three pairs of endings. The values are those of the pair with the highest work of separation less the cost of its two cuts, which is the potential's less what the bare slabs gain in DFT. Band edges are those of the unstrained bulk crystals in HSE06, plus any spin–orbit shift from r²SCAN in VASP, lined up by the atoms' potentials in each slab's middle, and followed to the interface along any field there.", "check_against_measurements": {"summary": "The barriers were compared with published measurements on 249 pairs, whatever face was measured and with a pair's two barriers related by its measured gap, and were 0.45 eV off for electrons and 0.53 for holes (root mean square), with the largest misses on wide gaps. Their differences between two substrates under one metal beat predicting none, though for electrons only narrowly without the gaps of over 5 eV, but those between two metals on one substrate didn't: they were 0.44 eV off against 0.38, though 70% of those measured at 0.2 eV or more had the right sign. The works were compared with those of 62 pairs, mostly from liquid drops on ceramics or glass and then raised by 28% (the median by which the solid metals' calculated surface energies exceed their liquids' measured surface tensions), and were 0.76 J/m² too high on average, most of all on nitrides, SiC and diamond, and their differences were worse than predicting none (1.04 against 0.54 J/m²). The dipole is unchecked. Where two metals' barriers were calculated to differ by 0.65 eV or more, the measured difference was typically a third of that, so a ranking of metals is the calculation's, and may not hold in real contacts. The 25 electron barriers that were calculated at 0.6 eV or less, with 1.5 eV or more for holes, were 0.5 eV too low on average. About a fifth of the library was added after this comparison: most of its magnets, ordered alloys and semimetals, every crystal of over 24 atoms, and those with Pr, Nd or a noble gas. Eleven electron barriers with those metals, seven of them Cr's, were then 0.77 eV off, or 0.43 without Cr on BN, which was 2.2 eV too low. Three more were stopped unfinished.", "properties": {"electron barrier": {"bar": "missed, with an error in a change of substrate of 0.63 eV, against a bar of 0.40 and 1.31 for predicting no change", "least_change_taken_as_resolved": "0.65 eV"}, "hole barrier": {"bar": "missed, with an error in a change of substrate of 0.80 eV, against a bar of 0.40 and 1.71 for predicting no change", "least_change_taken_as_resolved": "0.8 eV"}}, "failed": {"a barrier's change between two metals on one substrate": "an error of 0.44 eV, against a bar of 0.40 and 0.38 for predicting no change", "work of separation": "an error in a change of 1.04 J/m², against a bar of 0.45 and 0.54 for predicting no change"}}, "known_limit": "Against measurements of liquid metals on crystals with a gap, this method's works of separation did worse than predicting no change. They are those of ideal, clean faces, and can be many times the measured ones, above all on diamond, SiC and nitrides. Our DFT code often warns that a k-mesh, which is shifted off Γ, lacks the crystal's symmetry. For 107 bulk crystals with that warning, the HSE06 gaps were within 0.1 eV of VASP's. Its effect on the slabs is untested.", "warnings": ["Nothing tests how far the two crystals would react in time, or whether this interface could be grown. Other faces, endings or oxygen contents can give very different values."], "substrate": {"formula": "Cu2WS4", "space_group": "I-42m", "lattice_lengths_A": [5.397, 5.397, 10.104], "face": "(001)", "cells_in_the_ending": 1, "outer_planes_before_relaxing": "S₂, Cu₂W at 1.3 Å, S₂ at 2.6 Å", "on_the_relaxed_bare_face": "each element's outermost atom lies at a depth of 0.0 Å for S, 1.3 Å for W and 1.3 Å for Cu", "hse06_gap_eV": 2.3, "r2scan_rvv10_gap_without_spin_orbit_coupling_eV": 1.61, "spin_orbit_coupling_included": true, "bare_ionisation_energy_eV": 6.32, "bare_electron_affinity_eV": 4.02}, "film": {"formula": "SrRuO3", "space_group": "Pnma", "lattice_lengths_A": [5.531, 7.848, 5.568], "face": "(010)", "cells_in_the_ending": 1, "outer_planes_before_relaxing": "Ru₂O₂, O₂ at 0.5 Å, Sr₂O₂ at 2.2 Å", "on_the_relaxed_bare_face": "each element's outermost atom lies at a depth of 0.0 Å for O, 0.3 Å for Ru and 2.2 Å for Sr", "note": "The lattice lengths are the unstrained crystal's, and the bare levels the strained film's.", "bare_work_function_eV": 4.72}, "fit": "1 cell of SrRuO₃(010) on 1 of Cu₂WS₄(001), with [001] along [100], in 29.1 Å² and 58 atoms; the film is strained by −2.4% and −3.1% in the plane and +3.0% along its normal", "values": {"electron_barrier_eV": 1.11, "hole_barrier_eV": 1.19, "work_of_separation_J_per_m2": 1.26, "shortest_distance_across_A": 2.28, "interface_dipole_eV": -0.42}, "standard_errors": {}, "definitions": {"electron_barrier_eV": "The substrate's conduction edge less the Fermi level.", "hole_barrier_eV": "The Fermi level less the substrate's valence edge.", "work_of_separation_J_per_m2": "The energy to part the interface into two relaxed slabs, with the film still strained.", "shortest_distance_across_A": "The shortest distance between an atom of the substrate and one of the film.", "interface_dipole_eV": "How far joining raises the film's levels against the substrate's, from where a common vacuum level puts them."}, "search": ["the learned potential PET-MAD, with D3's dispersion, relaxed 32 placings of 2 pairs of endings, and has a work of separation of 1.19 J/m² for this one", "Cu₂WS₄ ends, before relaxing and in one cell of its face, in S₂, Cu₂W at 1.3 Å, S₂ at 2.6 Å", "SrRuO₃ ends, before relaxing and in one cell of its face, in Ru₂O₂, O₂ at 0.5 Å, Sr₂O₂ at 2.2 Å", "in the search, ferromagnetic SrRuO₃ kept its bulk's structure throughout"], "other_endings": ["in the same DFT with SrRuO₃ ending in Sr₂O₂, Ru₂O₂ at 1.8 Å, O₂ at 2.2 Å, which ranks 0.53 J/m² behind: electron barrier 0.25 eV, hole barrier 2.06 eV, dipole −2.45 eV and work of separation 0.62 J/m², with a bare work function of 1.82 eV for SrRuO₃ and Sr–S nearest across (its joined cell's furthest atom, of O, moved 0.23 Å)"], "bonding": "shortest distance across 2.28 Å (Ru–S, the film's atom first); contacts within 1.17 times their covalent radii and 0.7 Å of both atoms' shortest: Ru–S 6.9 per nm² at 2.28–2.30 Å", "structure": {"cell_A": [[5.397, 0.0, 0.0], [0.0, 5.397, 0.0], [0.0, 0.0, 44.8]], "symbols": "S S Cu Cu W S S S S Cu Cu W S S S S Cu Cu W S S S S Cu Cu W S S Sr Sr O O O O Ru Ru O O Sr Sr O O O O Ru Ru O O Sr Sr O O O O Ru Ru O O", "substrate_atoms": 28, "positions_from_the_learned_potential_A": [[3.99, 3.99, 7.24], [1.41, 1.41, 7.24], [0.0, 2.69, 8.54], [2.7, 0.0, 8.54], [2.7, 2.7, 8.53], [1.41, 3.98, 9.83], [3.98, 1.41, 9.83], [1.29, 1.29, 12.36], [4.11, 4.11, 12.36], [2.7, 0.0, 13.65], [0.0, 2.7, 13.65], [0.0, 0.0, 13.65], [4.11, 1.29, 14.94], [1.29, 4.11, 14.94], [3.99, 3.99, 17.41], [1.41, 1.41, 17.41], [0.0, 2.7, 18.7], [2.7, 0.0, 18.7], [2.7, 2.7, 18.7], [1.41, 3.99, 19.99], [3.99, 1.41, 19.99], [1.31, 1.27, 22.46], [4.1, 4.12, 22.46], [2.71, 5.39, 23.79], [0.01, 2.69, 23.72], [0.01, 5.39, 23.73], [4.12, 1.33, 25.03], [1.29, 4.06, 25.03], [1.34, 1.43, 37.56], [4.07, 4.13, 37.56], [1.65, 3.99, 37.56], [3.76, 1.29, 37.56], [5.25, 2.82, 35.77], [0.16, 0.12, 35.77], [4.05, 1.31, 35.54], [1.36, 4.01, 35.54], [2.86, 5.2, 35.31], [2.55, 2.5, 35.31], [1.37, 1.19, 33.52], [4.04, 3.89, 33.52], [1.06, 4.03, 33.52], [4.35, 1.33, 33.52], [2.55, 2.5, 31.73], [2.86, 5.2, 31.73], [1.36, 4.01, 31.49], [4.05, 1.31, 31.49], [0.16, 0.12, 31.26], [5.25, 2.82, 31.26], [1.34, 1.43, 29.47], [4.07, 4.13, 29.47], [1.65, 3.99, 29.47], [3.76, 1.29, 29.47], [5.25, 2.82, 27.68], [0.16, 0.12, 27.68], [4.05, 1.31, 27.45], [1.36, 4.01, 27.45], [2.86, 5.2, 27.22], [2.55, 2.5, 27.22]], "relaxed_positions_A": [[3.99, 3.99, 7.24], [1.41, 1.41, 7.24], [0.0, 2.69, 8.54], [2.7, 0.0, 8.54], [2.7, 2.7, 8.53], [1.41, 3.98, 9.83], [3.98, 1.41, 9.83], [1.29, 1.29, 12.36], [4.11, 4.11, 12.36], [2.7, 0.0, 13.65], [0.0, 2.7, 13.65], [0.0, 0.0, 13.65], [4.11, 1.29, 14.94], [1.29, 4.11, 14.94], [3.99, 3.99, 17.41], [1.41, 1.41, 17.41], [0.0, 2.7, 18.7], [2.7, 0.0, 18.7], [2.7, 2.7, 18.7], [1.41, 3.99, 19.99], [3.99, 1.41, 19.99], [1.33, 1.32, 22.49], [4.06, 4.07, 22.49], [2.7, 5.4, 23.8], [-0.01, 2.69, 23.78], [-0.0, 5.4, 23.7], [4.12, 1.29, 25.06], [1.28, 4.1, 25.05], [1.33, 1.41, 37.54], [4.07, 4.11, 37.54], [1.65, 3.97, 37.54], [3.75, 1.27, 37.54], [5.24, 2.8, 35.75], [0.16, 0.1, 35.75], [4.05, 1.29, 35.52], [1.35, 3.99, 35.52], [2.86, 5.18, 35.29], [2.54, 2.48, 35.29], [1.37, 1.17, 33.5], [4.03, 3.87, 33.5], [1.05, 4.01, 33.5], [4.35, 1.31, 33.5], [2.44, 2.4, 31.69], [2.96, 5.1, 31.68], [1.34, 4.0, 31.48], [4.07, 1.31, 31.48], [0.3, 0.26, 31.34], [5.1, 2.96, 31.35], [1.36, 1.36, 29.33], [4.05, 4.05, 29.33], [1.51, 3.99, 29.58], [3.88, 1.32, 29.58], [5.4, 2.68, 27.6], [-0.0, -0.01, 27.56], [4.05, 1.33, 27.35], [1.35, 4.04, 27.34], [2.7, 5.39, 27.51], [2.72, 2.7, 27.45]], "largest_force_eV_per_A": 0.201}, "run_times": ["structure search with the learned potential PET-MAD and D3 (58 atoms): 170 s on 16 vCPUs (AMD EPYC).", "r²SCAN+rVV10 potentials and edges of a bulk crystal in our DFT code (7 atoms): 9 s on 16 vCPUs (AMD EPYC).", "HSE06 band edges of a bulk crystal in our DFT code (7 atoms): 12 s on 16 vCPUs (AMD EPYC).", "r²SCAN+rVV10 relaxation of a slab in our DFT code (58 atoms): 2,632 s on 16 vCPUs (AMD EPYC).", "r²SCAN+rVV10 relaxation of a slab in our DFT code (58 atoms): 2,291 s on 16 vCPUs (AMD EPYC).", "r²SCAN+rVV10 single point of a slab in our DFT code, 5 runs (28 to 58 atoms): 33 to 623 s each on 16 vCPUs (Intel Xeon).", "r²SCAN+rVV10 relaxation of a slab in our DFT code, 4 runs (28 to 58 atoms): 74 to 336 s each on 16 vCPUs (AMD EPYC, Intel Xeon)."]}